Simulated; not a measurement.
{"formula": "Ca2AuSn3", "space_group": "Fmmm", "property": "Bader charges", "method": {"name": "r²SCAN, with Bader's analysis of the density", "program": "our DFT code", "known_error": "In our tests on over 100 crystals, our DFT code's and VASP's mean charges of an element differed by 0.01 e in the median, and by about 0.3 e at most, in perchlorates, where our DFT code's match a calculation with all the electrons."}, "notes": ["A Bader charge is not an oxidation state: in a salt it's usually smaller, and in an alloy it also counts how the atoms share the space.", "Our own script averages the atoms' charges, and gives any maximum of the density on a bond between two like atoms of a non-metal or metalloid to those atoms.", "Electrons between the atoms, as in an electride, count as an atom's unless the density has a maximum there.", "The values leave out spin–orbit coupling."], "values": {"mean_charges_e": {"Ca": 1.43, "Au": -1.16, "Sn": -0.57}, "mean_basin_volumes_Å3": {"Ca": 16.0, "Au": 33.0, "Sn": 34.3}}, "structure": {"cell": {"a": 8.889, "b": 9.345, "c": 16.175}, "sites": [["Ca", "8f", 0.25, 0.25, 0.25], ["Ca", "8g", 0.2503, 0, 0], ["Au", "8i", 0, 0, 0.3339], ["Sn", "8i", 0, 0, 0.1714], ["Sn", "16m", 0, 0.244, 0.4148]], "relaxed_in": "r²SCAN", "starting_structure": "a guess, made by putting other elements into a known structure and scaling its cell"}, "ground_state": {"method": "r²SCAN", "program": "our DFT code", "energy_above_hull_meV_per_atom": 115, "magnetic_order": "none"}, "run_times": {"this_property": ["Our DFT code, r²SCAN single point with Bader charges (12 atoms, 252 k-points): 35 s on 4 vCPUs (AMD EPYC)."]}}